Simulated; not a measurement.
{"series": "Selective deposition: Ru(tmm)(CO)₃ [tricarbonyl(trimethylenemethane)ruthenium] on a layer of each inhibitor on a disordered RuO₂ layer on Ru(0001), with 3.8 OH per nm² (a model of ruthenium's native oxide)", "what_changes": "the inhibitor", "about": "These values are gathered from the members' own records, and the series may have further members that aren't given here. A pair of members is compared in the methods that have both. The methods disagree on it if two put it in opposite orders, each by more than any stated margin, and it's otherwise too close to tell if one is within that margin. Signs are counted likewise. A percentage is null where the mean size is within the margin. Agreement between methods doesn't show that they're right.", "quantities": [{"quantity": "the whole precursor's adsorption energy on the full layer, in eV", "methods_and_checks": ["Plane-wave PAW DFT on slabs in the DFT code. Learned potentials proposed the structures, r²SCAN+rVV10 converged them, and any other method is a single point on those. Energies have no zero-point terms. Each member has the fastest of its searched reactions, by transition-state theory at 250 °C and 10 Pa, so the sort can change along the series. A product can fall back until its by-product leaves, or until a further step uses it up, which is assumed to take a second. An H atom that splits off an arriving molecule on a metal is assumed not to return. The layer is one packing in a small periodic cell, on an ideal slab, and a missing molecule repeats in every cell. A real layer has a range of gaps, and boundaries and dirt, and can spread aside to make room. A co-reactant can also change it, as by hydrolysing a silane's remaining ligands. So these numbers don't say whether a real film grows. No barrier in a layer has been checked against a measurement. Forty cases on layers were searched again, from another seed and with twice the effort. In r²SCAN+rVV10, 76 bound states moved by 0.06 eV on average (5% of the binding), and three were lower by 0.2 to 0.9 eV. 126 reactions' tops moved by 0.15 eV (13% of their mean distance from the gas's level): 12 were lower by 0.2 to 1.3 eV, and 14 higher by 0.2 to 1.0. So the fastest rate at 250 °C moved over a hundredfold on 17 of 75 faces. Both searches share their potentials and their rules for sites, and can miss the same path. These are calculated steps on ideal slabs, and no forecast of whether or where a film grows, even where the methods agree. A rule that we built on such steps called 22 of 50 published cases of selective deposition rightly (44%), where always saying “no selectivity” gets 25."], "members": [{"member": "AcOH [acetic acid]", "r²SCAN+rVV10": -0.87, "rev-vdW-DF2": -0.74, "optB88-vdW": -1.01}, {"member": "BuPO₃H₂ [butylphosphonic acid]", "r²SCAN+rVV10": -0.73, "rev-vdW-DF2": -0.58, "optB88-vdW": -0.87}, {"member": "EtOH [ethanol]", "r²SCAN+rVV10": -0.77, "rev-vdW-DF2": -0.64, "optB88-vdW": -0.92}, {"member": "Hacac [acetylacetone (enol)]", "r²SCAN+rVV10": -0.99, "rev-vdW-DF2": -0.83, "optB88-vdW": -1.16}, {"member": "SiMe₃(NMe₂) [(dimethylamino)trimethylsilane]", "r²SCAN+rVV10": -0.54, "rev-vdW-DF2": -0.43, "optB88-vdW": -0.67}, {"member": "aniline", "r²SCAN+rVV10": -0.53, "rev-vdW-DF2": -0.4, "optB88-vdW": -0.65}, {"member": "pyridine", "r²SCAN+rVV10": -1.08, "rev-vdW-DF2": -0.91, "optB88-vdW": -1.2}]}, {"quantity": "the energy of the fastest reaction's top on the full layer, from the reactants, in eV", "methods_and_checks": ["Plane-wave PAW DFT on slabs in the DFT code. Learned potentials proposed the structures, r²SCAN+rVV10 converged them, and any other method is a single point on those. Energies have no zero-point terms. Each member has the fastest of its searched reactions, by transition-state theory at 250 °C and 10 Pa, so the sort can change along the series. A product can fall back until its by-product leaves, or until a further step uses it up, which is assumed to take a second. An H atom that splits off an arriving molecule on a metal is assumed not to return. The layer is one packing in a small periodic cell, on an ideal slab, and a missing molecule repeats in every cell. A real layer has a range of gaps, and boundaries and dirt, and can spread aside to make room. A co-reactant can also change it, as by hydrolysing a silane's remaining ligands. So these numbers don't say whether a real film grows. No barrier in a layer has been checked against a measurement. Forty cases on layers were searched again, from another seed and with twice the effort. In r²SCAN+rVV10, 76 bound states moved by 0.06 eV on average (5% of the binding), and three were lower by 0.2 to 0.9 eV. 126 reactions' tops moved by 0.15 eV (13% of their mean distance from the gas's level): 12 were lower by 0.2 to 1.3 eV, and 14 higher by 0.2 to 1.0. So the fastest rate at 250 °C moved over a hundredfold on 17 of 75 faces. Both searches share their potentials and their rules for sites, and can miss the same path. These are calculated steps on ideal slabs, and no forecast of whether or where a film grows, even where the methods agree. A rule that we built on such steps called 22 of 50 published cases of selective deposition rightly (44%), where always saying “no selectivity” gets 25."], "members": [{"member": "AcOH [acetic acid]", "note": "Ru(tmm)(CO)₃ → Ru(tmm)(CO)₂* + CO. Its top is a constrained structure, and no saddle. The path was still rising at its top, so the true one may be higher, unless that rise was only the springs' strain.", "r²SCAN+rVV10": 0.73, "rev-vdW-DF2": 1.15, "optB88-vdW": 0.75}, {"member": "BuPO₃H₂ [butylphosphonic acid]", "note": "[C₄H₁₁O₃P]* + Ru(tmm)(CO)₃ → [C₄H₁₁O₃P]Ru(tmm)(CO)₂* + CO, where the inhibitor's group is in square brackets.", "r²SCAN+rVV10": 0.99, "rev-vdW-DF2": 1.44, "optB88-vdW": 0.96}, {"member": "EtOH [ethanol]", "note": "Ru(tmm)(CO)₃ → Ru(tmm)(CO)₂* + CO. Its top is a constrained structure, and no saddle. Somewhere on its path other bonds changed too, or an inhibitor was pushed up. Its products apart lie higher still.", "r²SCAN+rVV10": 0.48, "rev-vdW-DF2": 0.88, "optB88-vdW": 0.49}, {"member": "Hacac [acetylacetone (enol)]", "note": "[C₅H₇O₂]* + Ru(tmm)(CO)₃ → [C₅H₇O₂]Ru(tmm)(CO)₂* + CO, where the inhibitor's group is in square brackets.", "r²SCAN+rVV10": 0.63, "rev-vdW-DF2": 0.8, "optB88-vdW": 0.36}, {"member": "SiMe₃(NMe₂) [(dimethylamino)trimethylsilane]", "note": "Ru(tmm)(CO)₃ → Ru(tmm)(CO)₂* + CO. Its top is a constrained structure, and no saddle. The path was still rising at its top, so the true one may be higher, unless that rise was only the springs' strain. Somewhere on its path other bonds changed too, or an inhibitor was pushed up.", "r²SCAN+rVV10": 1.56, "rev-vdW-DF2": 1.87, "optB88-vdW": 1.44}, {"member": "aniline", "note": "[C₆H₆N]* + Ru(tmm)(CO)₃ → [C₆H₆N]Ru(tmm)(CO)₂* + CO, where the inhibitor's group is in square brackets. Its top is a constrained structure, and no saddle.", "r²SCAN+rVV10": 2.93, "rev-vdW-DF2": 3.29, "optB88-vdW": 2.86}, {"member": "pyridine", "note": "Ru(tmm)(CO)₃ → Ru(tmm)(CO)₂* + CO. Its top is a constrained structure, and no saddle. The path was still rising at its top, so the true one may be higher, unless that rise was only the springs' strain.", "r²SCAN+rVV10": 0.41, "rev-vdW-DF2": 0.78, "optB88-vdW": 0.37}]}, {"quantity": "the whole precursor's adsorption energy on the layer with one molecule missing, in eV", "methods_and_checks": ["Plane-wave PAW DFT on slabs in the DFT code. Learned potentials proposed the structures, r²SCAN+rVV10 converged them, and any other method is a single point on those. Energies have no zero-point terms. Each member has the fastest of its searched reactions, by transition-state theory at 250 °C and 10 Pa, so the sort can change along the series. A product can fall back until its by-product leaves, or until a further step uses it up, which is assumed to take a second. An H atom that splits off an arriving molecule on a metal is assumed not to return. The layer is one packing in a small periodic cell, on an ideal slab, and a missing molecule repeats in every cell. A real layer has a range of gaps, and boundaries and dirt, and can spread aside to make room. A co-reactant can also change it, as by hydrolysing a silane's remaining ligands. So these numbers don't say whether a real film grows. No barrier in a layer has been checked against a measurement. Forty cases on layers were searched again, from another seed and with twice the effort. In r²SCAN+rVV10, 76 bound states moved by 0.06 eV on average (5% of the binding), and three were lower by 0.2 to 0.9 eV. 126 reactions' tops moved by 0.15 eV (13% of their mean distance from the gas's level): 12 were lower by 0.2 to 1.3 eV, and 14 higher by 0.2 to 1.0. So the fastest rate at 250 °C moved over a hundredfold on 17 of 75 faces. Both searches share their potentials and their rules for sites, and can miss the same path. These are calculated steps on ideal slabs, and no forecast of whether or where a film grows, even where the methods agree. A rule that we built on such steps called 22 of 50 published cases of selective deposition rightly (44%), where always saying “no selectivity” gets 25."], "members": [{"member": "AcOH [acetic acid]", "r²SCAN+rVV10": -0.82, "rev-vdW-DF2": -0.61, "optB88-vdW": -0.94}, {"member": "BuPO₃H₂ [butylphosphonic acid]", "r²SCAN+rVV10": -0.59, "rev-vdW-DF2": -0.51, "optB88-vdW": -0.78}, {"member": "EtOH [ethanol]", "r²SCAN+rVV10": -1.21, "rev-vdW-DF2": -0.64, "optB88-vdW": -1.0}, {"member": "Hacac [acetylacetone (enol)]", "r²SCAN+rVV10": -0.89, "rev-vdW-DF2": -0.79, "optB88-vdW": -1.05}, {"member": "SiMe₃(NMe₂) [(dimethylamino)trimethylsilane]", "r²SCAN+rVV10": -0.7, "rev-vdW-DF2": -0.18, "optB88-vdW": -0.64}, {"member": "aniline", "r²SCAN+rVV10": -0.92, "rev-vdW-DF2": -0.78, "optB88-vdW": -1.13}, {"member": "pyridine", "r²SCAN+rVV10": -1.29, "rev-vdW-DF2": -0.85, "optB88-vdW": -1.19}]}, {"quantity": "the energy of the fastest reaction's top on the layer with one molecule missing, from the reactants, in eV", "methods_and_checks": ["Plane-wave PAW DFT on slabs in the DFT code. Learned potentials proposed the structures, r²SCAN+rVV10 converged them, and any other method is a single point on those. Energies have no zero-point terms. Each member has the fastest of its searched reactions, by transition-state theory at 250 °C and 10 Pa, so the sort can change along the series. A product can fall back until its by-product leaves, or until a further step uses it up, which is assumed to take a second. An H atom that splits off an arriving molecule on a metal is assumed not to return. The layer is one packing in a small periodic cell, on an ideal slab, and a missing molecule repeats in every cell. A real layer has a range of gaps, and boundaries and dirt, and can spread aside to make room. A co-reactant can also change it, as by hydrolysing a silane's remaining ligands. So these numbers don't say whether a real film grows. No barrier in a layer has been checked against a measurement. Forty cases on layers were searched again, from another seed and with twice the effort. In r²SCAN+rVV10, 76 bound states moved by 0.06 eV on average (5% of the binding), and three were lower by 0.2 to 0.9 eV. 126 reactions' tops moved by 0.15 eV (13% of their mean distance from the gas's level): 12 were lower by 0.2 to 1.3 eV, and 14 higher by 0.2 to 1.0. So the fastest rate at 250 °C moved over a hundredfold on 17 of 75 faces. Both searches share their potentials and their rules for sites, and can miss the same path. These are calculated steps on ideal slabs, and no forecast of whether or where a film grows, even where the methods agree. A rule that we built on such steps called 22 of 50 published cases of selective deposition rightly (44%), where always saying “no selectivity” gets 25."], "members": [{"member": "AcOH [acetic acid]", "note": "Ru(tmm)(CO)₃ → Ru(tmm)(CO)₂* + CO. Its top is a constrained structure, and no saddle. The path was still rising at its top, so the true one may be higher, unless that rise was only the springs' strain. Somewhere on its path other bonds changed too, or an inhibitor was pushed up.", "r²SCAN+rVV10": 0.49, "rev-vdW-DF2": 0.93, "optB88-vdW": 0.51}, {"member": "BuPO₃H₂ [butylphosphonic acid]", "note": "[C₄H₁₁O₃P]* + Ru(tmm)(CO)₃ → [C₄H₁₁O₃P]Ru(tmm)(CO)₂* + CO, where the inhibitor's group is in square brackets. Somewhere on its path other bonds changed too, or an inhibitor was pushed up. The full layer has an easier path, which does worse without the missing molecule.", "r²SCAN+rVV10": 1.18, "rev-vdW-DF2": 1.39, "optB88-vdW": 0.97}, {"member": "EtOH [ethanol]", "note": "Ru(tmm)(CO)₃ → Ru(tmm)(CO)₂* + CO. Its top is a constrained structure, and no saddle. Its products apart lie higher still.", "r²SCAN+rVV10": -0.24, "rev-vdW-DF2": 0.29, "optB88-vdW": -0.12}, {"member": "Hacac [acetylacetone (enol)]", "note": "Ru(tmm)(CO)₃ → Ru(tmm)(CO)₂* + CO, where the product has changes beyond this equation (1 C–O bond formed with the face's O). Somewhere on its path other bonds changed too, or an inhibitor was pushed up.", "r²SCAN+rVV10": 0.61, "rev-vdW-DF2": 0.67, "optB88-vdW": 0.35}, {"member": "SiMe₃(NMe₂) [(dimethylamino)trimethylsilane]", "note": "Ru(tmm)(CO)₃ → Ru(tmm)(CO)₂* + CO. Its top is a constrained structure, and no saddle. The path was still rising at its top, so the true one may be higher, unless that rise was only the springs' strain. Somewhere on its path other bonds changed too, or an inhibitor was pushed up.", "r²SCAN+rVV10": 0.35, "rev-vdW-DF2": 0.89, "optB88-vdW": 0.36}, {"member": "aniline", "note": "Ru(tmm)(CO)₃ → Ru(tmm)(CO)₂* + CO. Its top is a constrained structure, and no saddle. The path was still rising at its top, so the true one may be higher, unless that rise was only the springs' strain. Somewhere on its path other bonds changed too, or an inhibitor was pushed up.", "r²SCAN+rVV10": 0.55, "rev-vdW-DF2": 0.97, "optB88-vdW": 0.53}, {"member": "pyridine", "note": "Ru(tmm)(CO)₃ → Ru(tmm)(CO)₂* + CO. Its top is a constrained structure, and no saddle. Its products apart lie higher still.", "r²SCAN+rVV10": -0.17, "rev-vdW-DF2": 0.25, "optB88-vdW": -0.15}]}]}